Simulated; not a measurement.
{"formula": "Cu2HgSnS4", "space_group": "Pmn2_1", "property": "plasma frequency and Fermi velocity", "method": {"name": "r²SCAN", "program": "The DFT code and BoltzTraP2 26.3.1", "known_error": "In our tests on 28 metals, its plasma frequencies missed the measured ones by 13% in the median and were mostly too high, most of all in the magnets Fe and FeSn, at 1.7 and 2.6 times the measured."}, "notes": ["The remaining notes are on the crystal's structure and ground state.", "r²SCAN puts Cu's and Ag's filled d levels too high, so such a compound's gap is typically 0.6 to 1.1 eV too narrow, and can close."], "caution": "Some of these results are doubtful; see the notes after them.", "values": {"plasma_frequency_eV": null, "rms_fermi_velocity_1e5_m_per_s": null, "resistivity_times_mean_free_path_1e-16_ohm_m2": null}, "structure": {"cell": {"a": 7.854, "b": 6.737, "c": 6.45}, "sites": [["Cu", "4b", 0.2501, 0.1647, 0], ["Hg", "2a", 0, 0.3379, 0.5069], ["Sn", "2a", 0, 0.6733, 1.0004], ["S", "2a", 0, 0.3216, 0.904], ["S", "2a", 0, 0.701, 0.3787], ["S", "4b", 0.2576, 0.1479, 0.3563]], "relaxed_in": "r²SCAN", "starting_structure": "a guess, made by putting other elements into a known structure and scaling its cell"}, "ground_state": {"method": "r²SCAN", "program": "dft", "energy_above_hull_meV_per_atom": 10, "magnetic_order": "none"}, "notes_on_the_results": {"notes": ["BoltzTraP2 interpolated the bands from 13572 irreducible k-points. The sums over the Fermi surface are at 300 K, without spin–orbit coupling. The plasma frequency is Drude's, unscreened. All electrons are taken to have one mean free path λ, which isn't calculated. Correlations that make electrons heavier are left out. The figures below failed a check, so they are only a guide, and aren't given as values.", "The plasma frequency is 0.17 eV along b, 0.15 along c and 0.14 along a, with a root mean square of 0.15. The root-mean-square velocity is 3.55 × 10⁵ m/s. On their own k-mesh, these sums have 0.002 states per eV and atom at the Fermi level.", "The resistivity times λ is 8300 × 10⁻¹⁶ Ω m² along b, 11000 along a and 11000 along c, with a harmonic mean of 9900. A product of over 999 isn't given as a value, since it is only rough, and the k-mesh's noise can make it far too low.", "With under 0.02 states per eV and atom at the Fermi level the sums are unsure, since the k-meshes may miss or misjudge such small pockets of carriers. The valence and conduction bands overlap by next to nothing, if at all, so the number of carriers depends strongly on the temperature.", "A plasma frequency under 0.2 eV may be mostly the k-mesh's noise."]}, "run_times": {"this_property": ["r²SCAN single point with band energies, 30 runs (16 atoms, 150 k-points): from 26 s (bands at 45 k-points) to 2.5 min (bands at 1,044 k-points) on 16 vCPUs (AMD EPYC), summing to 48 min.", "BoltzTraP2, band interpolation and Boltzmann transport, 5 runs (16 atoms, 4 bands): from 2 s (45 irreducible k-points) to 15 s (1,881 irreducible k-points) on 4 vCPUs (AMD EPYC), summing to 26 s.", "BoltzTraP2, band interpolation and Boltzmann transport, 2 runs (16 atoms, 4 bands): 77 s (4,872 irreducible k-points) and 10 min (13,572 irreducible k-points) on 32 vCPUs (AMD EPYC).", "Together these used 19 vCPU-hours."]}}